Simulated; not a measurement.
{"material": "amorphous Al₆₄Si₃₆ oxide", "family": "silicate, aluminate and oxynitride glasses", "design": {"Al": 64, "Mg": 0, "Sr": 0, "La": 0, "Y": 0, "Sc": 0, "Ta": 0, "Ti": 0, "nitrogen": 0}, "nominal_atomic_percent": {"Al": 23.88, "Si": 13.43, "O": 62.69}, "method": "One small cell of this glass, which a learned potential quenched from the melt. r²SCAN in the DFT code relaxed the atoms without spin, in a cell whose volume the potential had set, and HSE06 was run on the result. A gap lies between a cell's highest filled and lowest empty levels at Γ, so tail and defect states count. The formation energy is from the elements' crystals and O₂ and N₂ molecules, with no correction. The quench is many orders of magnitude faster than any real melt's, and the glass has no hydrogen or pores, so a deposited film may be denser or lighter. This composition may crystallise or unmix when it is really melted.", "check_against_measurements": "None of these values has been checked against measurements.", "atoms_in_the_cell": {"Al": 20, "O": 52, "Si": 11}, "shows_crystalline_order": false, "formation_energy_ev_per_atom": -3.007, "r2scan_gap_ev": 4.277, "hse06_gap_ev": 5.38, "relaxation": {"converged": true, "steps": 5, "energy_change_ev": -0.075, "largest_force_left_ev_per_angstrom": 0.024}, "structure_from_the_learned_potential": {"cubic_cell_side_angstrom": 10.208, "positions_angstrom": {"Al": [[3.718, 6.779, 7.02], [0.687, 1.617, 3.014], [2.419, 4.285, 2.193], [1.808, 1.71, 0.287], [3.139, 9.198, 0.16], [9.479, 2.076, 8.412], [9.567, 5.421, 9.357], [1.422, 7.134, 3.38], [0.473, 8.985, 1.217], [1.021, 1.178, 6.291], [4.343, 7.612, 4.029], [5.327, 5.956, 9.208], [7.156, 4.571, 3.586], [6.675, 5.668, 6.309], [9.777, 5.732, 2.356], [8.142, 9.724, 2.691], [3.356, 2.009, 5.069], [9.246, 6.462, 5.258], [7.831, 8.017, 9.939], [9.551, 9.328, 8.386]], "O": [[8.247, 6.479, 9.294], [6.842, 0.612, 2.767], [0.051, 2.249, 10.144], [5.947, 7.322, 10.146], [8.018, 8.723, 4.102], [7.143, 9.879, 6.301], [3.555, 6.348, 8.817], [2.166, 7.739, 0.399], [6.912, 4.85, 1.908], [4.558, 1.474, 3.944], [3.803, 4.511, 3.204], [9.57, 8.816, 10.071], [7.742, 4.309, 6.357], [9.319, 3.932, 8.418], [6.828, 2.919, 3.917], [2.906, 1.236, 6.708], [5.443, 6.176, 7.417], [9.637, 4.728, 0.88], [3.854, 3.589, 5.662], [0.495, 7.392, 4.874], [7.679, 7.1, 5.933], [5.379, 7.304, 2.655], [0.102, 7.458, 2.165], [8.674, 5.591, 3.756], [0.241, 0.609, 8.031], [7.614, 9.287, 8.649], [5.913, 5.218, 4.737], [2.81, 8.079, 3.432], [7.353, 8.648, 1.382], [2.434, 7.867, 6.699], [3.352, 9.542, 8.682], [0.896, 9.823, 5.585], [5.482, 2.587, 1.651], [7.802, 2.893, 0.465], [1.609, 1.837, 4.544], [2.663, 5.083, 0.686], [5.331, 0.795, 7.941], [10.005, 2.547, 6.573], [1.78, 10.205, 0.789], [3.757, 6.229, 5.257], [4.631, 9.284, 1.032], [0.957, 5.944, 9.068], [10.004, 8.136, 7.231], [7.857, 1.541, 8.127], [9.594, 2.728, 2.545], [1.203, 5.363, 3.0], [5.451, 8.281, 5.202], [5.706, 4.4, 9.82], [1.898, 2.551, 1.876], [10.086, 5.271, 6.198], [9.919, 0.028, 2.426], [3.031, 1.843, 9.266]], "Si": [[7.026, 8.578, 5.342], [9.279, 4.025, 6.751], [4.29, 4.765, 4.691], [3.682, 0.819, 8.157], [5.721, 8.166, 1.364], [1.012, 8.351, 6.172], [9.286, 3.087, 1.023], [6.401, 3.702, 0.885], [2.275, 6.257, 9.889], [6.89, 0.326, 7.774], [5.906, 1.862, 3.099]]}}, "structure_relaxed_by_dft": {"cubic_cell_side_angstrom": 10.208, "positions_angstrom": {"Al": [[3.708, 6.769, 7.008], [0.699, 1.603, 3.006], [2.446, 4.283, 2.189], [1.82, 1.721, 0.281], [3.156, 9.215, 0.171], [9.469, 2.08, 8.407], [9.548, 5.431, 9.378], [1.443, 7.097, 3.397], [0.503, 8.961, 1.202], [1.022, 1.171, 6.288], [4.352, 7.617, 4.033], [5.309, 5.95, 9.224], [7.149, 4.573, 3.585], [6.667, 5.666, 6.313], [9.793, 5.699, 2.364], [8.145, 9.725, 2.702], [3.371, 1.984, 5.065], [9.246, 6.462, 5.26], [7.808, 8.035, 9.933], [9.553, 9.325, 8.383]], "O": [[8.232, 6.488, 9.304], [6.849, 0.611, 2.798], [0.043, 2.231, 10.143], [5.925, 7.336, 10.148], [8.02, 8.709, 4.106], [7.149, 9.9, 6.284], [3.534, 6.343, 8.808], [2.169, 7.762, 0.402], [6.92, 4.839, 1.9], [4.544, 1.445, 3.922], [3.835, 4.505, 3.194], [9.584, 8.805, 10.064], [7.76, 4.329, 6.359], [9.33, 3.95, 8.411], [6.786, 2.934, 3.912], [2.908, 1.221, 6.699], [5.438, 6.183, 7.427], [9.634, 4.705, 0.885], [3.877, 3.568, 5.656], [0.487, 7.396, 4.867], [7.682, 7.1, 5.954], [5.391, 7.326, 2.665], [0.132, 7.424, 2.159], [8.68, 5.582, 3.758], [0.232, 0.612, 8.012], [7.624, 9.308, 8.641], [5.909, 5.243, 4.739], [2.814, 8.058, 3.43], [7.353, 8.663, 1.374], [2.425, 7.858, 6.698], [3.347, 9.557, 8.691], [0.918, 9.822, 5.572], [5.476, 2.582, 1.65], [7.789, 2.876, 0.46], [1.603, 1.842, 4.548], [2.673, 5.11, 0.695], [5.324, 0.801, 7.932], [10.005, 2.56, 6.571], [1.786, 0.009, 0.786], [3.728, 6.207, 5.253], [4.636, 9.307, 1.051], [0.924, 5.991, 9.107], [10.007, 8.139, 7.221], [7.843, 1.57, 8.098], [9.58, 2.694, 2.553], [1.215, 5.329, 3.024], [5.442, 8.287, 5.221], [5.689, 4.393, 9.824], [1.902, 2.556, 1.87], [10.116, 5.278, 6.196], [9.932, 10.207, 2.427], [3.021, 1.859, 9.245]], "Si": [[7.022, 8.582, 5.347], [9.301, 4.043, 6.749], [4.295, 4.756, 4.69], [3.68, 0.826, 8.155], [5.721, 8.18, 1.368], [1.004, 8.35, 6.159], [9.274, 3.06, 1.029], [6.388, 3.693, 0.886], [2.263, 6.281, 9.895], [6.886, 0.344, 7.759], [5.892, 1.858, 3.102]]}}, "run_times": ["a learned potential's quench at 7 K/ps in LAMMPS, 4 melts to a run, 4 runs (402 atoms): 3,605 to 5,080 s each on 4 vCPUs (AMD EPYC).", "a learned potential's quench of 6 small cells in LAMMPS (83 atoms): 325 s on 4 vCPUs (AMD EPYC).", "r²SCAN relaxation, 6 runs (78 to 83 atoms): 15 to 25 s each on 16 vCPUs (AMD EPYC).", "r²SCAN single point, 6 runs (78 to 83 atoms): 5 to 13 s each on 16 vCPUs (AMD EPYC, Intel Xeon).", "HSE06 single point, 6 runs (78 to 83 atoms): 17 to 30 s each on 16 vCPUs (AMD EPYC, Intel Xeon)."]}